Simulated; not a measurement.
{"formula": "CaAu2F8", "space_group": "P4/mcc", "property": "infrared spectrum", "method": {"name": "r²SCAN, from the harmonic vibrations at Γ and the Born charges", "program": "dft", "known_error": "In our tests of r²SCAN on 200 measured infrared and Raman lines of 41 crystals, half of the frequencies were within 1.6% and nine in ten within 7%, soft ones worst, but no intensity was compared with a measurement."}, "notes": ["By symmetry, the optical modes are 3A1g + 3B1g + 3B2g + 7Eg, seen in Raman spectra alone; 4A2u + 10Eu, seen in infrared spectra alone; and 4A1u + 4A2g + 4B1u + 4B2u, seen in neither.", "Only a few kinds of bond are examined in naming a mode's motion, so it may also stretch others.", "The lines are at their harmonic, transverse frequencies. Stability away from Γ wasn't calculated. Intensities are areas, averaged over directions and for a mole of the formula as it's written. A relative one has the largest as 100, and is null where symmetry forbids the line. Brackets give the direction of the field that is absorbed. Only the main shares of the kinetic energy are given.", "The values leave out spin–orbit coupling.", "The remaining notes are on the crystal's structure and ground state.", "In our tests on compounds of Rh, Ir, Pd, Pt or Au with oxygen or a halogen, the gap in r²SCAN was typically 30 to 50% narrower than HSE06's, which may itself be too wide."], "caution": "Some of these results are doubtful; see the notes after them.", "structure": {"cell": {"a": 5.806, "c": 10.513}, "sites": [["Ca", "2a", 0, 0, 0.25], ["Au", "4e", 0, 0.5, 0], ["F", "16n", 0.1417, 0.3072, 0.1278]], "relaxed_in": "r²SCAN", "starting_structure": "a guess, made by putting other elements into another crystal's structure, and relaxing or resizing it with learned potentials"}, "values": {"infrared_active_lines": 14, "strongest_line_cm-1": 578, "its_intensity_km_per_mol": 662, "total_intensity_km_per_mol": 2197, "highest_polar_longitudinal_frequency_cm-1": 642, "lines": [{"frequency_cm-1": 49, "symmetry": "Eg", "relative_intensity": null, "raman_active": true, "kinetic_energy": "F 91%", "motion": "turns AuF₄ groups"}, {"frequency_cm-1": 51, "symmetry": "Eu (⊥ c)", "relative_intensity": 0, "raman_active": false, "kinetic_energy": "Au 78%, F 22%", "motion": "shifts AuF₄ groups"}, {"frequency_cm-1": 56, "symmetry": "B1u", "relative_intensity": null, "raman_active": false, "kinetic_energy": "Au 72%, F 28%", "motion": "shifts AuF₄ groups"}, {"frequency_cm-1": 60, "symmetry": "B2u", "relative_intensity": null, "raman_active": false, "kinetic_energy": "Au 69%, F 31%", "motion": "shifts AuF₄ groups"}, {"frequency_cm-1": 75, "symmetry": "A1u", "relative_intensity": null, "raman_active": false, "kinetic_energy": "Au 75%, F 25%", "motion": "shifts AuF₄ groups"}, {"frequency_cm-1": 80, "symmetry": "Eu (⊥ c)", "relative_intensity": 2, "raman_active": false, "kinetic_energy": "Au 79%, F 17%", "motion": "shifts AuF₄ groups"}, {"frequency_cm-1": 83, "symmetry": "Eg", "relative_intensity": null, "raman_active": true, "kinetic_energy": "F 98%", "motion": "turns AuF₄ groups"}, {"frequency_cm-1": 96, "symmetry": "Eu (⊥ c)", "relative_intensity": 2, "raman_active": false, "kinetic_energy": "Au 84%, F 16%", "motion": "shifts AuF₄ groups"}, {"frequency_cm-1": 136, "symmetry": "Eg", "relative_intensity": null, "raman_active": true, "kinetic_energy": "F 78%, Ca 22%", "motion": "turns AuF₄ groups"}, {"frequency_cm-1": 144, "symmetry": "B2g", "relative_intensity": null, "raman_active": true, "kinetic_energy": "F 100%", "motion": "turns AuF₄ groups"}, {"frequency_cm-1": 149, "symmetry": "B1g", "relative_intensity": null, "raman_active": true, "kinetic_energy": "F 100%", "motion": "turns AuF₄ groups"}, {"frequency_cm-1": 153, "symmetry": "A2g", "relative_intensity": null, "raman_active": false, "kinetic_energy": "F 76%, Ca 24%", "motion": "turns AuF₄ groups"}, {"frequency_cm-1": 174, "symmetry": "Eg", "relative_intensity": null, "raman_active": true, "kinetic_energy": "F 100%", "motion": "turns AuF₄ groups"}, {"frequency_cm-1": 192, "symmetry": "A2u (∥ c)", "relative_intensity": 19, "raman_active": false, "kinetic_energy": "Ca 66%, F 30%"}, {"frequency_cm-1": 195, "symmetry": "Eu (⊥ c)", "relative_intensity": 10, "raman_active": false, "kinetic_energy": "Ca 61%, Au 21%, F 18%"}, {"frequency_cm-1": 210, "symmetry": "A2g", "relative_intensity": null, "raman_active": false, "kinetic_energy": "F 99%", "motion": "bends AuF₄ groups"}, {"frequency_cm-1": 211, "symmetry": "A1g", "relative_intensity": null, "raman_active": true, "kinetic_energy": "F 100%", "motion": "turns AuF₄ groups"}, {"frequency_cm-1": 214, "symmetry": "B2g", "relative_intensity": null, "raman_active": true, "kinetic_energy": "F 100%", "motion": "bends AuF₄ groups"}, {"frequency_cm-1": 218, "symmetry": "B2u", "relative_intensity": null, "raman_active": false, "kinetic_energy": "F 90%", "motion": "bends AuF₄ groups"}, {"frequency_cm-1": 223, "symmetry": "B1u", "relative_intensity": null, "raman_active": false, "kinetic_energy": "F 93%", "motion": "bends AuF₄ groups"}, {"frequency_cm-1": 227, "symmetry": "A1g", "relative_intensity": null, "raman_active": true, "kinetic_energy": "F 100%", "motion": "bends AuF₄ groups"}, {"frequency_cm-1": 231, "symmetry": "A2u (∥ c)", "relative_intensity": 6, "raman_active": false, "kinetic_energy": "F 90%", "motion": "bends AuF₄ groups"}, {"frequency_cm-1": 236, "symmetry": "B1g", "relative_intensity": null, "raman_active": true, "kinetic_energy": "F 100%", "motion": "bends AuF₄ groups"}, {"frequency_cm-1": 244, "symmetry": "Eu (⊥ c)", "relative_intensity": 4, "raman_active": false, "kinetic_energy": "F 88%", "motion": "bends AuF₄ groups"}, {"frequency_cm-1": 246, "symmetry": "A1u", "relative_intensity": null, "raman_active": false, "kinetic_energy": "F 94%", "motion": "bends AuF₄ groups"}, {"frequency_cm-1": 249, "symmetry": "Eu (⊥ c)", "relative_intensity": 18, "raman_active": false, "kinetic_energy": "F 88%", "motion": "bends AuF₄ groups"}, {"frequency_cm-1": 253, "symmetry": "B2u", "relative_intensity": null, "raman_active": false, "kinetic_energy": "F 95%", "motion": "bends AuF₄ groups"}, {"frequency_cm-1": 254, "symmetry": "Eg", "relative_intensity": null, "raman_active": true, "kinetic_energy": "Ca 67%, F 33%"}, {"frequency_cm-1": 268, "symmetry": "B1u", "relative_intensity": null, "raman_active": false, "kinetic_energy": "F 96%", "motion": "bends AuF₄ groups"}, {"frequency_cm-1": 273, "symmetry": "Eu (⊥ c)", "relative_intensity": 2, "raman_active": false, "kinetic_energy": "F 88%", "motion": "bends AuF₄ groups"}, {"frequency_cm-1": 277, "symmetry": "A1u", "relative_intensity": null, "raman_active": false, "kinetic_energy": "F 96%", "motion": "bends AuF₄ groups"}, {"frequency_cm-1": 282, "symmetry": "A2u (∥ c)", "relative_intensity": 18, "raman_active": false, "kinetic_energy": "F 72%, Ca 25%", "motion": "bends AuF₄ groups"}, {"frequency_cm-1": 288, "symmetry": "A2g", "relative_intensity": null, "raman_active": false, "kinetic_energy": "Ca 73%, F 27%"}, {"frequency_cm-1": 298, "symmetry": "Eu (⊥ c)", "relative_intensity": 45, "raman_active": false, "kinetic_energy": "F 69%, Ca 23%", "motion": "bends AuF₄ groups"}, {"frequency_cm-1": 552, "symmetry": "Eg", "relative_intensity": null, "raman_active": true, "kinetic_energy": "F 100%", "motion": "stretches Au–F antisymmetrically"}, {"frequency_cm-1": 560, "symmetry": "Eg", "relative_intensity": null, "raman_active": true, "kinetic_energy": "F 100%", "motion": "stretches Au–F antisymmetrically"}, {"frequency_cm-1": 575, "symmetry": "B1u", "relative_intensity": null, "raman_active": false, "kinetic_energy": "F 84%, Au 16%", "motion": "stretches Au–F antisymmetrically"}, {"frequency_cm-1": 578, "symmetry": "Eu (⊥ c)", "relative_intensity": 100, "raman_active": false, "kinetic_energy": "F 83%, Au 17%", "motion": "stretches Au–F antisymmetrically"}, {"frequency_cm-1": 581, "symmetry": "A2u (∥ c)", "relative_intensity": 90, "raman_active": false, "kinetic_energy": "F 83%, Au 17%", "motion": "stretches Au–F antisymmetrically"}, {"frequency_cm-1": 583, "symmetry": "B2u", "relative_intensity": null, "raman_active": false, "kinetic_energy": "F 85%, Au 15%", "motion": "stretches Au–F antisymmetrically"}, {"frequency_cm-1": 587, "symmetry": "B1g", "relative_intensity": null, "raman_active": true, "kinetic_energy": "F 100%", "motion": "stretches Au–F symmetrically"}, {"frequency_cm-1": 591, "symmetry": "B2g", "relative_intensity": null, "raman_active": true, "kinetic_energy": "F 100%", "motion": "stretches Au–F symmetrically"}, {"frequency_cm-1": 591, "symmetry": "A2g", "relative_intensity": null, "raman_active": false, "kinetic_energy": "F 98%", "motion": "stretches Au–F symmetrically"}, {"frequency_cm-1": 593, "symmetry": "A1g", "relative_intensity": null, "raman_active": true, "kinetic_energy": "F 100%", "motion": "stretches Au–F symmetrically"}, {"frequency_cm-1": 593, "symmetry": "Eu (⊥ c)", "relative_intensity": 15, "raman_active": false, "kinetic_energy": "F 84%, Au 16%", "motion": "stretches Au–F antisymmetrically"}, {"frequency_cm-1": 644, "symmetry": "A1u", "relative_intensity": null, "raman_active": false, "kinetic_energy": "F 85%, Au 15%", "motion": "stretches Au–F antisymmetrically"}]}, "ground_state": {"method": "r²SCAN", "program": "dft", "energy_above_hull_meV_per_atom": 0, "magnetic_order": "none"}, "notes_on_the_results": {"notes": ["The second strongest line, at 581 cm⁻¹, is 90% as strong as the strongest, so a small error could make them change places.", "The Born charges, as means over directions and each element's atoms, are 2.75 for Ca, 2.26 for Au and −0.91 for F. A line's dipole needn't follow from the mean Born charges, since their principal values run from 1.22 to 3.06 for Au and from −1.76 to −0.43 for F."]}, "run_times": {"this_property": ["r²SCAN DFPT Γ-point phonons, permittivity and Born charges with their ground state (22 atoms, 75 k-points, further k-points of its own for the field's response): 95 s on 16 vCPUs (Intel Xeon)."]}}